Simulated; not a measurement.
{"formula": "TiNb5Mn6", "space_group": "Immm", "property": "orbital make-up of the electronic states", "method": {"name": "r²SCAN, with Löwdin's projections of the states", "program": "our DFT code", "known_error": "In our tests on 61 crystals, our DFT code and VASP agreed within 0.05 eV on a centre and 1 point on a share nine times in ten, but another choice of orbitals often changes a share by 10 to 60% of itself, and typically moves a centre by 0.1 eV, or by 0.3 for an early metal's d and 0.7 for a metal's p."}, "notes": ["Our DFT code projects the states on free atoms' orbitals, made orthogonal by Löwdin's method, and our own script averages over energy, so counts and shares are approximate.", "A shell's centre is the mean energy of the middle 80% of its filled states, over all its element's atoms, and its marks are the means around their 10% and 90% points. Its count includes its share of the bonds, so a formally empty shell has one too.", "Energies are from the Fermi level, and states are counted down to −12 eV, or −17 for Ti 3d and Nb 4d. A shell may have gaps between its marks, so its centre is a mean and needn't be a level. Weight in a distant band can pull a mark far out, and the centre too.", "Densities of states are of both spins, and are converged to about 5%, except beside narrow peaks and in dips. Those at the Fermi level are averaged over about 0.1 eV, so beside a steep edge they take in its tail.", "The rest of the states lies in shells that aren't named, such as most elements' outer s, or in no orbital, as between the atoms. Most metals' empty p shells aren't projected on, so their neighbours' counts and shares take in part of that weight."], "structure": {"cell": {"a": 4.294, "b": 6.072, "c": 12.882}, "sites": [["Ti", "2a", 0, 0, 0], ["Nb", "2d", 0.5, 0, 0.5], ["Nb", "4i", 0, 0, 0.3329], ["Nb", "4j", 0.5, 0, 0.1641], ["Mn", "4h", 0, 0.2501, 0.5], ["Mn", "8l", 0, 0.2499, 0.1666]], "relaxed_in": "r²SCAN", "starting_structure": "a guess, made by putting other elements into another crystal's structure, and relaxing or resizing it with learned potentials"}, "values": {"filled_shells": {"Ti 3d": {"electrons_per_atom": 2.9, "centre_eV": -1.85, "lower_mark_eV": -3.6, "upper_mark_eV": -0.7}, "Nb 4d": {"electrons_per_atom": 4.3, "centre_eV": -2.57, "lower_mark_eV": -4.1, "upper_mark_eV": -1.0}, "Mn 3d": {"electrons_per_atom": 5.9, "centre_eV": -1.62, "lower_mark_eV": -3.3, "upper_mark_eV": -0.5}}, "states_at_the_fermi_level_per_eV_per_atom": 0.33, "mean_states_per_eV_per_atom_in_ranges_from_the_fermi_level": {"−1.5 to 0 eV": 1.45, "−0.3 to 0 eV": 0.69, "0 to 0.3 eV": 0.23, "0 to 1.5 eV": 0.87}, "shares_at_the_fermi_level_percent": {"Mn 3d": 52, "Nb 4d": 21, "Ti 3d": 4, "the rest": 23}, "states_at_the_fermi_level_per_eV_per_atom_of_its_element": {"Ti 3d": 0.16, "Nb 4d": 0.16, "Mn 3d": 0.34}}, "ground_state": {"method": "r²SCAN", "program": "our DFT code", "energy_above_hull_meV_per_atom": 30, "magnetic_order": "none"}, "notes_on_the_results": {"notes": ["Within 1.5 eV of the Fermi level the density of states, per eV and atom and averaged over about 0.1 eV, is highest (3.06) at +1.40 eV. Within 1.5 eV of the Fermi level it is lowest (0.21) at +0.20 eV."]}, "run_times": {"this_property": ["Our DFT code, r²SCAN single point with density of states (12 atoms, 9×9×9 k-mesh, 16×16×16 k-mesh for the density of states): 63 s on 16 vCPUs (AMD EPYC)."]}}